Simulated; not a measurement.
{"material": "I4₁/amd NbBO₄(110) on R-3m B₆O(10-11)", "family": "junctions of semiconductors and insulators", "design": {"substrate": "B6O", "film": "NbBO4", "fit": 1}, "method": "One abrupt interface between two stoichiometric slabs in vacuum, at 0 K, with the film strained to the substrate. Indices are on the axes of each space group's standard setting. Each crystal was relaxed beforehand in r²SCAN+rVV10 in VASP. The learned potential PET-MAD ranked its faces and endings, and with D3 chose the arrangement, and but for magnetic metals and some other magnets set the film's thinning and inner displacements and each slab's far face, which DFT holds as they are. r²SCAN+rVV10 in our DFT code (PAW, 480 eV, dipole correction) relaxed up to 6 Å on each side of the interface, and the same atoms of each slab alone, for up to three pairs of endings. The values are those of the pair with the highest work of separation less the cost of its two cuts, which is the potential's less what the bare slabs gain in DFT. Band edges are those of the unstrained bulk crystals in HSE06, plus any spin–orbit shift from r²SCAN in VASP, lined up by the atoms' potentials in each slab's middle, and followed to the interface along any field there.", "check_against_measurements": {"summary": "The valence offsets were compared with published measurements on 103 pairs, whatever face was measured, and the conduction offsets on 40, many of them derived from measured gaps. They were 0.91 and 0.93 eV off (root mean square). Half of the valence offsets were within 0.38 eV, but 19 missed by over 1 eV, and the worst by 3.9 eV. Sorted afterwards, those with a face that is said to be made neutral by a partly filled plane, or with a warning of a field, did no better than predicting no change, and those with a gap of over 6 eV were about 1.2 eV off. The work and the dipole are unchecked. About a fifth of the library was added after this comparison: most of its magnets, ordered alloys and semimetals, every crystal of over 24 atoms, and those with Pr, Nd or a noble gas.", "properties": {"valence offset": {"bar": "missed, with a mean error in a change of 0.92 eV, against a bar of 0.35 and 1.76 for predicting no change", "least_change_taken_as_resolved": "0.95 eV"}, "conduction offset": {"bar": "missed, with a mean error in a change of 0.70 eV, against a bar of 0.35 and 1.42 for predicting no change", "least_change_taken_as_resolved": "0.95 eV"}}}, "warnings": ["Nothing tests how far the two crystals would react in time, or whether this interface could be grown. Other faces, endings or oxygen contents can give very different values."], "caution": "Some of these results are doubtful; see the notes after them.", "substrate": {"formula": "B6O", "space_group": "R-3m", "lattice_lengths_A": [5.373, 5.373, 12.259], "face": "(10-11)", "cells_in_the_ending": 1, "outer_planes_before_relaxing": "B₂O, B₂ at 0.8 Å, B₄ at 1.6 Å, B₂ at 2.5 Å", "on_the_relaxed_bare_face": "each element's outermost atom lies at a depth of 0.0 Å for O and 0.3 Å for B", "hse06_gap_eV": 2.8, "r2scan_rvv10_gap_without_spin_orbit_coupling_eV": 2.11, "spin_orbit_coupling_included": false, "bare_ionisation_energy_eV": 6.8, "bare_electron_affinity_eV": 3.99}, "film": {"formula": "NbBO4", "space_group": "I4_1/amd", "lattice_lengths_A": [6.216, 6.216, 5.482], "face": "(110)", "cells_in_the_ending": 1, "outer_planes_before_relaxing": "O₂, NbB at 0.8 Å, O₂ at 1.6 Å, O₂ at 2.2 Å", "on_the_relaxed_bare_face": "each element's outermost atom lies at a depth of 0.0 Å for O, 0.8 Å for B and 1.0 Å for Nb", "note": "The lattice lengths are the unstrained crystal's, and the bare levels the strained film's.", "hse06_gap_eV": 4.3, "r2scan_rvv10_gap_without_spin_orbit_coupling_eV": 3.18, "spin_orbit_coupling_included": true, "bare_ionisation_energy_eV": 9.21, "bare_electron_affinity_eV": 4.91}, "fit": "1 cell of NbBO₄(110) on 1 of B₆O(10-11), with [1-11] along [1-10-1], in 23.5 Å² and 104 atoms; the film is strained by −0.6% and −2.0% in the plane and +1.4% along its normal", "values": {"valence_offset_eV": -2.36, "conduction_offset_eV": -0.86, "work_of_separation_J_per_m2": 3.14, "shortest_distance_across_A": 1.47, "interface_dipole_eV": 0.06, "alignment": "staggered (type II), with the lower conduction edge in NbBO₄ and the higher valence edge in B₆O"}, "standard_errors": {}, "definitions": {"valence_offset_eV": "The film's valence edge less the substrate's.", "conduction_offset_eV": "The film's conduction edge less the substrate's.", "work_of_separation_J_per_m2": "The energy to part the interface into two relaxed slabs, with the film still strained.", "shortest_distance_across_A": "The shortest distance between an atom of the substrate and one of the film.", "interface_dipole_eV": "How far joining raises the film's levels against the substrate's, from where a common vacuum level puts them."}, "search": ["the learned potential PET-MAD, with D3's dispersion, relaxed 32 placings, and has a work of separation of 3.49 J/m² for this one", "B₆O ends, before relaxing and in one cell of its face, in B₂O, B₂ at 0.8 Å, B₄ at 1.6 Å, B₂ at 2.5 Å", "NbBO₄ ends, before relaxing and in one cell of its face, in O₂, NbB at 0.8 Å, O₂ at 1.6 Å, O₂ at 2.2 Å"], "other_endings": [], "bonding": "shortest distance across 1.47 Å (O–B, the film's atom first); contacts within 1.17 times their covalent radii and 0.7 Å of both atoms' shortest: O–B 8.5 per nm² at 1.47 Å", "structure": {"cell_A": [[5.13, 0.0, 0.0], [2.317, 4.577, 0.0], [0.0, 0.0, 48.0]], "symbols": "O B B B B B B B B B B B B O O B B B B B B B B B B B B O O B B B B B B B B B B B B O O B B B B B B B B B B B B O O O Nb B O O O O Nb B O O O O Nb B O O O O Nb B O O O O Nb B O O O O Nb B O O O O Nb B O O O O Nb B O O", "substrate_atoms": 56, "positions_from_the_learned_potential_A": [[0.65, 0.4, 6.61], [5.06, 3.11, 6.92], [3.69, 2.27, 6.92], [3.6, 3.96, 7.33], [5.16, 1.42, 7.33], [6.12, 2.71, 8.22], [5.18, 4.23, 8.22], [2.65, 2.68, 8.23], [3.59, 1.15, 8.23], [5.11, 1.48, 9.1], [3.62, 3.89, 9.1], [5.12, 3.15, 9.62], [3.6, 2.21, 9.66], [0.68, 0.42, 9.87], [5.76, 3.54, 10.91], [2.86, 1.76, 11.1], [1.32, 0.81, 11.15], [1.34, 2.48, 11.68], [2.82, 0.08, 11.68], [3.79, 1.28, 12.54], [2.86, 2.8, 12.54], [5.48, 1.26, 12.56], [3.6, 4.32, 12.56], [2.8, 0.06, 13.43], [1.32, 2.47, 13.43], [2.82, 1.73, 13.96], [1.28, 0.79, 14.01], [5.82, 3.58, 14.2], [3.44, 2.12, 15.26], [0.54, 0.33, 15.45], [6.45, 3.96, 15.5], [4.15, 1.06, 16.03], [2.82, 3.23, 16.03], [3.79, 4.44, 16.9], [5.67, 1.38, 16.9], [5.48, 4.41, 16.91], [6.41, 2.9, 16.91], [2.8, 3.22, 17.78], [4.13, 1.04, 17.78], [0.5, 0.31, 18.31], [6.41, 3.94, 18.36], [3.51, 2.16, 18.55], [1.14, 0.7, 19.6], [5.68, 3.49, 19.8], [4.14, 2.54, 19.84], [4.17, 4.22, 20.37], [5.63, 1.8, 20.36], [6.61, 3.01, 21.22], [5.68, 4.53, 21.24], [3.16, 3.0, 21.22], [4.08, 1.47, 21.24], [5.63, 1.74, 22.11], [4.14, 4.26, 22.11], [5.67, 3.41, 22.63], [4.1, 2.59, 22.63], [1.16, 0.71, 22.86], [5.21, 1.39, 41.39], [2.24, 0.04, 41.39], [4.88, 3.0, 40.4], [1.16, 0.71, 40.63], [1.47, 1.92, 39.76], [3.16, 4.08, 39.76], [5.82, 4.07, 39.01], [3.93, 1.93, 39.02], [2.32, 3.0, 38.26], [3.72, 0.71, 38.22], [4.88, 0.33, 37.45], [2.57, 1.1, 37.45], [3.72, 3.39, 36.81], [6.04, 2.62, 36.81], [1.16, 0.71, 36.03], [4.88, 3.0, 36.02], [5.03, 4.2, 35.21], [4.72, 1.8, 35.22], [2.16, 1.8, 34.6], [2.46, 4.2, 34.61], [3.72, 0.71, 33.79], [2.32, 3.0, 33.8], [3.48, 2.64, 33.01], [6.28, 3.37, 33.0], [5.12, 1.08, 32.35], [2.32, 0.35, 32.35], [4.88, 3.0, 31.57], [1.15, 0.71, 31.56], [1.31, 1.91, 30.75], [3.32, 4.09, 30.76], [5.88, 4.09, 30.14], [3.87, 1.91, 30.15], [2.31, 3.0, 29.33], [3.72, 0.71, 29.34], [4.88, 0.34, 28.52], [2.57, 1.09, 28.52], [3.72, 3.38, 27.87], [6.04, 2.62, 27.86], [1.16, 0.71, 27.11], [4.88, 3.0, 27.11], [5.05, 4.2, 26.29], [4.7, 1.79, 26.3], [2.07, 1.81, 25.54], [2.56, 4.19, 25.55], [3.72, 0.71, 24.98], [2.32, 3.0, 24.74], [3.43, 2.41, 23.92], [6.33, 3.59, 23.91]], "relaxed_positions_A": [[0.65, 0.4, 6.61], [5.06, 3.11, 6.92], [3.69, 2.27, 6.92], [3.6, 3.96, 7.33], [5.16, 1.42, 7.33], [6.12, 2.71, 8.22], [5.18, 4.23, 8.22], [2.65, 2.68, 8.23], [3.59, 1.15, 8.23], [5.11, 1.48, 9.1], [3.62, 3.89, 9.1], [5.12, 3.15, 9.62], [3.6, 2.21, 9.66], [0.68, 0.42, 9.87], [5.76, 3.54, 10.91], [2.86, 1.76, 11.1], [1.32, 0.81, 11.15], [1.34, 2.48, 11.68], [2.82, 0.08, 11.68], [3.79, 1.28, 12.54], [2.86, 2.8, 12.54], [5.48, 1.26, 12.56], [3.6, 4.32, 12.56], [2.8, 0.06, 13.43], [1.32, 2.47, 13.43], [2.82, 1.73, 13.96], [1.28, 0.79, 14.01], [5.82, 3.58, 14.2], [3.44, 2.12, 15.26], [0.54, 0.33, 15.45], [6.45, 3.96, 15.5], [4.15, 1.06, 16.03], [2.82, 3.23, 16.03], [3.79, 4.44, 16.9], [5.67, 1.38, 16.9], [5.48, 4.41, 16.91], [6.41, 2.9, 16.91], [2.8, 3.22, 17.78], [4.13, 1.04, 17.78], [0.5, 0.31, 18.31], [6.41, 3.94, 18.36], [3.51, 2.16, 18.55], [1.13, 0.7, 19.61], [5.67, 3.49, 19.8], [4.13, 2.54, 19.84], [4.16, 4.22, 20.38], [5.62, 1.8, 20.38], [6.6, 3.0, 21.23], [5.68, 4.53, 21.25], [3.16, 3.0, 21.24], [4.08, 1.47, 21.26], [5.63, 1.73, 22.14], [4.13, 4.27, 22.14], [5.67, 3.42, 22.65], [4.1, 2.59, 22.65], [1.16, 0.71, 22.89], [5.21, 1.4, 41.45], [2.24, 0.04, 41.45], [4.88, 3.0, 40.46], [1.16, 0.71, 40.7], [1.47, 1.92, 39.82], [3.16, 4.08, 39.83], [5.82, 4.07, 39.07], [3.93, 1.93, 39.08], [2.31, 3.0, 38.32], [3.72, 0.71, 38.29], [4.88, 0.33, 37.52], [2.57, 1.1, 37.51], [3.72, 3.39, 36.88], [6.04, 2.62, 36.87], [1.16, 0.71, 36.09], [4.88, 3.0, 36.08], [5.03, 4.2, 35.28], [4.72, 1.8, 35.28], [2.16, 1.8, 34.66], [2.46, 4.2, 34.67], [3.72, 0.71, 33.85], [2.31, 3.0, 33.87], [3.48, 2.64, 33.07], [6.28, 3.37, 33.07], [5.12, 1.08, 32.42], [2.32, 0.35, 32.42], [4.88, 3.0, 31.63], [1.15, 0.71, 31.62], [1.3, 1.91, 30.82], [3.32, 4.09, 30.82], [5.88, 4.09, 30.21], [3.87, 1.91, 30.21], [2.31, 3.0, 29.4], [3.72, 0.71, 29.41], [4.88, 0.33, 28.6], [2.57, 1.1, 28.59], [3.72, 3.39, 27.93], [6.04, 2.62, 27.93], [1.16, 0.71, 27.17], [4.88, 3.0, 27.18], [5.05, 4.21, 26.35], [4.7, 1.79, 26.35], [2.08, 1.81, 25.58], [2.55, 4.19, 25.58], [3.72, 0.71, 25.04], [2.31, 3.0, 24.77], [3.44, 2.41, 23.95], [6.32, 3.59, 23.95]], "largest_force_eV_per_A": 0.042}, "notes_on_the_results": {"warnings": ["Alone, the slab of B₆O has states deep in its gap, as a face that isn't fully reconstructed does. Its bare levels, the dipole and the work may therefore be far from a real surface's, and so may the line-up where the crystals hardly bond.", "The joined cell has next to no gap in r²SCAN, so the offsets depend on how the states there are filled."]}, "run_times": ["structure search with the learned potential PET-MAD and D3 (104 atoms): 279 s on 16 vCPUs (AMD EPYC).", "r²SCAN+rVV10 potentials and edges of a bulk crystal in our DFT code, 2 runs (12 to 14 atoms): 4 to 6 s each on 16 vCPUs (AMD EPYC).", "HSE06 band edges of a bulk crystal in our DFT code, 2 runs (12 to 14 atoms): 8 to 11 s each on 16 vCPUs (AMD EPYC, Intel Xeon).", "r²SCAN+rVV10 relaxation of a slab in our DFT code, 3 runs (48 to 104 atoms): 60 to 171 s each on 16 vCPUs (Intel Xeon).", "r²SCAN+rVV10 single point of a slab in our DFT code, 3 runs (48 to 104 atoms): 41 to 111 s each on 16 vCPUs (Intel Xeon)."]}